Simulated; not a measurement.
{"formula": "LaPd2Sn3", "space_group": "Pbcm", "property": "orbital make-up of the electronic states", "method": {"name": "r²SCAN, with Löwdin's projections of the states", "program": "our DFT code", "known_error": "In our tests on 61 crystals, our DFT code and VASP agreed within 0.05 eV on a centre and 1 point on a share nine times in ten, but another choice of orbitals often changes a share by 10 to 60% of itself, and typically moves a centre by 0.1 eV, or by 0.3 for an early metal's d and 0.7 for a metal's p."}, "notes": ["Our DFT code projects the states on free atoms' orbitals, made orthogonal by Löwdin's method, and our own script averages over energy, so counts and shares are approximate.", "A shell's centre is the mean energy of the middle 80% of its filled states, over all its element's atoms, and its marks are the means around their 10% and 90% points. Its count includes its share of the bonds, so a formally empty shell has one too.", "Energies are from the Fermi level, and states are counted down to −12 eV, or −17 for La 5d, Sn 5s and Sn 5p. A shell may have gaps between its marks, so its centre is a mean and needn't be a level. Weight in a distant band can pull a mark far out, and the centre too.", "Densities of states are of both spins, and are converged to about 5%, except beside narrow peaks and in dips. Those at the Fermi level are averaged over about 0.1 eV, so beside a steep edge they take in its tail.", "The rest of the states lies in shells that aren't named, such as most elements' outer s, or in no orbital, as between the atoms. Most metals' empty p shells aren't projected on, so their neighbours' counts and shares take in part of that weight.", "The d shell of La is wide enough to take in part of the neighbours' states, so its weight in the filled states and at the Fermi level can be too high.", "The f shell of La is empty in the free atom, so its count is mixed in from other states, and its weight in the filled states and at the Fermi level depends much on the projection.", "These states are calculated without spin–orbit coupling, which would split Sn 5p."], "values": {"filled_shells": {"La 5d": {"electrons_per_atom": 2.1, "centre_eV": -2.33, "lower_mark_eV": -6.8, "upper_mark_eV": -0.4}, "La 4f": {"electrons_per_atom": 0.2, "centre_eV": -1.69, "lower_mark_eV": -4.7, "upper_mark_eV": -0.2}, "Pd 4d": {"electrons_per_atom": 9.3, "centre_eV": -3.53, "lower_mark_eV": -4.8, "upper_mark_eV": -2.1}, "Sn 5s": {"electrons_per_atom": 1.4, "centre_eV": -7.42, "lower_mark_eV": -9.7, "upper_mark_eV": -2.3}, "Sn 5p": {"electrons_per_atom": 2.6, "centre_eV": -2.92, "lower_mark_eV": -6.5, "upper_mark_eV": -0.6}}, "states_at_the_fermi_level_per_eV_per_atom": 0.37, "mean_states_per_eV_per_atom_in_ranges_from_the_fermi_level": {"−1.5 to 0 eV": 0.54, "−0.3 to 0 eV": 0.39, "0 to 0.3 eV": 0.37, "0 to 1.5 eV": 0.39}, "shares_at_the_fermi_level_percent": {"Sn 5p": 45, "La 5d": 23, "Pd 4d": 16, "Sn 5s": 7, "La 4f": 4, "the rest": 6}, "states_at_the_fermi_level_per_eV_per_atom_of_its_element": {"La 5d": 0.52, "La 4f": 0.089, "Pd 4d": 0.18, "Sn 5s": 0.051, "Sn 5p": 0.33}}, "structure": {"cell": {"a": 13.91, "b": 6.324, "c": 6.258}, "sites": [["La", "4d", 0.2005, 0.012, 0.25], ["Pd", "4c", 0.4092, 0.25, 0], ["Pd", "4d", 0.1141, 0.5107, 0.25], ["Sn", "4c", 0.0026, 0.25, 0], ["Sn", "4d", 0.3048, 0.5122, 0.25], ["Sn", "4d", 0.4388, 0.8937, 0.25]], "relaxed_in": "r²SCAN", "starting_structure": "a guess, made by putting other elements into another crystal's structure, and relaxing or resizing it with learned potentials"}, "ground_state": {"method": "r²SCAN", "program": "our DFT code", "energy_above_hull_meV_per_atom": 7, "magnetic_order": "none"}, "notes_on_the_results": {"notes": ["Within 1.5 eV of the Fermi level the density of states, per eV and atom and averaged over about 0.1 eV, is highest (0.77) at the upper end of that range. Within 1.5 eV of the Fermi level it is lowest (0.26) at +1.20 eV."]}, "run_times": {"this_property": ["Our DFT code, r²SCAN single point with density of states (24 atoms, 108 k-points, 605-point k-mesh for the density of states): 2.5 min on 16 vCPUs (Intel Xeon)."]}}